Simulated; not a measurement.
{"formula": "Sc2(TeO3)3", "space_group": "Pnma", "property": "effective masses", "method": {"name": "r²SCAN without spin–orbit coupling or phonons, as the bare bands' conductivity masses, averaged over each edge's carriers at 300 K", "program": "The DFT code and BoltzTraP2 26.3.1", "known_error": "We have no test on bands as narrow as its holes', whose masses depend strongly on the functional, and whose real carriers often hop as small polarons, while in our tests the electrons' masses of 12 semiconductors were 8% off HSE06's."}, "notes": ["A carrier's mass is the harmonic mean over directions.", "The distance to the next band is the least at one k-point, among the states within 0.1 eV of the edge.", "Spin–orbit coupling on its heavy atoms can change the masses markedly.", "The remaining notes are on the crystal's structure and ground state.", "The gap in r²SCAN is typically 20 to 30% too narrow, by our tests."], "values": {"electron_mass_mₑ": 2.2, "electron_masses_by_direction_mₑ": {"along a": 1.6, "along b": 1.9, "along c": 4.0}, "electron_density_of_states_mass_mₑ": 2.4, "effective_density_of_conduction_states_at_300_K_per_cm3": 9.3e+19, "conduction_bottom_at": "Γ", "distance_to_the_next_conduction_band_eV": 0.0, "hole_mass_mₑ": 3.3, "hole_masses_by_direction_mₑ": {"along a": 1.2, "along c": 28, "along b": 32}, "hole_density_of_states_mass_mₑ": 6.6, "effective_density_of_valence_states_at_300_K_per_cm3": 4.2e+20, "valence_top_at": "Γ", "distance_to_the_next_valence_band_eV": 0.0}, "structure": {"cell": {"a": 8.037, "b": 18.213, "c": 5.398}, "sites": [["Sc", "8d", 0.1854, 0.0637, 0.2094], ["Te", "4c", 0.1488, 0.25, 0.2732], ["Te", "8d", 0.135, 0.6292, 0.1882], ["O", "4c", 0.3533, 0.25, 0.45], ["O", "8d", 0.0626, 0.5716, 0.9038], ["O", "8d", 0.1513, 0.1227, 0.5371], ["O", "8d", 0.182, 0.5407, 0.3794], ["O", "8d", 0.2058, 0.1719, 0.0538]], "relaxed_in": "r²SCAN", "starting_structure": "a guess, made by putting other elements into another crystal's structure, and relaxing or resizing it with learned potentials"}, "ground_state": {"method": "r²SCAN", "program": "dft", "energy_above_hull_meV_per_atom": 0, "magnetic_order": "none"}, "run_times": {"this_property": ["r²SCAN single point with band energies, 6 runs (56 atoms, 12 k-points): from 21 s (bands at 22 k-points) to 3.9 min (bands at 320 k-points) on 16 vCPUs, summing to 12 min.", "BoltzTraP2, band interpolation and Boltzmann transport (56 atoms, 14 bands, 412 irreducible k-points): 8 s on 4 vCPUs (AMD EPYC).", "Together these used 3.2 vCPU-hours."]}}